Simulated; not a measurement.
{"material": "amorphous Si₇₁Ta₂₉ oxynitride with 23% N", "family": "silicate, aluminate and oxynitride glasses", "design": {"Al": 0, "Mg": 0, "Sr": 0, "La": 0, "Y": 0, "Sc": 0, "Ta": 29, "Ti": 0, "nitrogen": 23}, "nominal_atomic_percent": {"Si": 24.28, "Ta": 9.92, "O": 50.66, "N": 15.13}, "method": "One small cell of this glass, which a learned potential quenched from the melt. r²SCAN in the DFT code relaxed the atoms without spin, in a cell whose volume the potential had set, and HSE06 was run on the result. A gap lies between a cell's highest filled and lowest empty levels at Γ, so tail and defect states count. The formation energy is from the elements' crystals and O₂ and N₂ molecules, with no correction. The quench is many orders of magnitude faster than any real melt's, and the glass has no hydrogen or pores, so a deposited film may be denser or lighter. This composition may crystallise, unmix or lose nitrogen when it is really melted.", "check_against_measurements": "None of these values has been checked against measurements.", "atoms_in_the_cell": {"N": 12, "O": 40, "Si": 19, "Ta": 8}, "shows_crystalline_order": false, "formation_energy_ev_per_atom": -2.406, "r2scan_gap_ev": 2.829, "hse06_gap_ev": 3.732, "relaxation": {"converged": true, "steps": 12, "energy_change_ev": -0.411, "largest_force_left_ev_per_angstrom": 0.034}, "structure_from_the_learned_potential": {"cubic_cell_side_angstrom": 10.458, "positions_angstrom": {"N": [[6.83, 1.36, 4.683], [0.514, 7.852, 7.098], [6.819, 5.375, 1.195], [5.036, 0.154, 0.485], [9.63, 5.898, 8.112], [9.067, 4.154, 0.413], [1.987, 6.355, 9.133], [1.645, 6.457, 3.141], [10.139, 9.763, 5.736], [9.433, 9.129, 8.97], [3.594, 8.83, 3.093], [4.281, 1.769, 3.198]], "O": [[6.001, 6.368, 6.334], [5.439, 3.94, 5.51], [6.506, 0.35, 8.947], [4.014, 8.15, 9.833], [6.207, 3.104, 10.213], [1.775, 9.073, 9.034], [5.936, 9.931, 2.975], [5.978, 7.46, 2.604], [0.17, 0.865, 8.985], [9.356, 5.746, 2.62], [9.737, 7.136, 4.707], [0.207, 4.656, 4.618], [7.881, 4.645, 6.328], [8.587, 9.939, 3.537], [8.061, 7.992, 6.651], [4.169, 1.637, 6.385], [0.445, 2.199, 1.004], [0.282, 0.936, 3.353], [4.645, 5.08, 9.834], [2.67, 4.286, 4.142], [6.897, 8.012, 9.72], [5.579, 8.711, 7.515], [1.807, 2.9, 6.143], [10.236, 10.154, 0.987], [2.232, 0.417, 1.591], [7.303, 1.252, 1.935], [1.027, 3.841, 9.333], [1.995, 7.976, 1.009], [7.225, 5.247, 8.901], [5.798, 8.508, 5.004], [9.036, 6.858, 0.355], [6.787, 5.394, 3.927], [8.939, 3.208, 8.225], [2.52, 4.574, 1.209], [1.657, 5.408, 6.622], [3.211, 3.062, 8.448], [0.76, 8.942, 3.291], [2.073, 0.649, 7.313], [4.378, 5.498, 2.662], [8.555, 1.218, 10.152]], "Si": [[10.172, 10.014, 4.032], [6.39, 7.931, 6.373], [2.807, 2.104, 7.169], [9.639, 10.453, 9.974], [2.014, 8.095, 2.648], [5.961, 5.847, 2.589], [0.008, 6.024, 3.737], [6.558, 5.085, 5.504], [2.402, 7.874, 9.895], [8.596, 5.507, 1.216], [6.214, 4.755, 10.149], [7.264, 0.441, 3.367], [0.681, 0.83, 1.773], [0.852, 6.311, 7.748], [5.239, 8.542, 3.507], [8.444, 4.681, 7.855], [1.596, 4.314, 5.396], [9.68, 8.108, 5.998], [2.781, 5.166, 2.754]], "Ta": [[9.947, 2.91, 9.914], [0.681, 9.851, 7.657], [8.627, 7.417, 9.099], [3.999, 0.23, 2.167], [2.739, 4.58, 9.741], [5.181, 2.166, 4.872], [6.607, 1.344, 0.145], [5.52, 9.193, 9.373]]}}, "structure_relaxed_by_dft": {"cubic_cell_side_angstrom": 10.458, "positions_angstrom": {"N": [[6.773, 1.312, 4.748], [0.171, 7.794, 7.392], [6.852, 5.411, 1.189], [5.1, 0.105, 0.473], [9.597, 5.723, 8.114], [9.12, 4.236, 0.451], [1.999, 6.325, 9.081], [1.665, 6.478, 3.096], [10.225, 9.703, 5.764], [9.462, 9.267, 9.008], [3.574, 8.836, 3.043], [4.336, 1.758, 3.15]], "O": [[5.979, 6.328, 6.407], [5.386, 3.956, 5.394], [6.675, 0.267, 9.026], [4.096, 8.082, 9.81], [6.142, 3.074, 10.32], [1.903, 9.046, 8.926], [5.901, 9.931, 3.011], [5.966, 7.486, 2.515], [0.261, 0.902, 9.088], [9.336, 5.964, 2.576], [9.823, 7.107, 4.792], [0.192, 4.652, 4.487], [7.825, 4.551, 6.345], [8.594, 9.929, 3.618], [8.01, 7.993, 6.627], [4.109, 1.628, 6.375], [0.442, 2.25, 1.092], [0.304, 0.935, 3.423], [4.637, 5.075, 9.912], [2.673, 4.291, 4.109], [6.989, 7.935, 9.505], [5.525, 8.778, 7.449], [1.765, 2.97, 6.117], [10.252, 10.19, 1.063], [2.236, 0.43, 1.607], [7.316, 1.215, 1.998], [1.034, 3.861, 9.362], [2.003, 8.003, 0.936], [7.158, 5.097, 8.893], [5.755, 8.401, 4.961], [9.071, 6.901, 0.207], [6.788, 5.496, 3.964], [8.904, 3.081, 8.293], [2.523, 4.578, 1.2], [1.572, 5.499, 6.51], [3.206, 3.111, 8.393], [0.752, 8.926, 3.26], [1.96, 0.728, 7.282], [4.404, 5.492, 2.666], [8.594, 1.28, 10.27]], "Si": [[10.198, 9.999, 4.062], [6.331, 7.898, 6.36], [2.759, 2.15, 7.128], [9.675, 0.079, 10.06], [2.016, 8.114, 2.59], [5.982, 5.879, 2.587], [0.03, 6.078, 3.699], [6.531, 5.07, 5.52], [2.488, 7.842, 9.846], [8.613, 5.622, 1.169], [6.201, 4.718, 10.183], [7.255, 0.413, 3.43], [0.695, 0.879, 1.838], [0.776, 6.214, 7.757], [5.206, 8.527, 3.461], [8.381, 4.532, 7.887], [1.559, 4.346, 5.322], [9.635, 8.114, 6.029], [2.805, 5.175, 2.729]], "Ta": [[9.947, 2.959, 9.986], [0.665, 9.882, 7.77], [8.812, 7.455, 8.913], [4.025, 0.237, 2.129], [2.744, 4.559, 9.724], [5.138, 2.148, 4.859], [6.635, 1.323, 0.214], [5.623, 9.152, 9.315]]}}, "run_times": ["a learned potential's quench at 7 K/ps in LAMMPS, 4 melts to a run, 4 runs (398 to 400 atoms): 4,674 to 5,111 s each on 4 vCPUs (AMD EPYC).", "a learned potential's quench of 6 small cells in LAMMPS (79 atoms): 281 s on 4 vCPUs (AMD EPYC).", "r²SCAN relaxation, 6 runs (79 to 82 atoms): 48 to 89 s each on 16 vCPUs (Intel Xeon).", "r²SCAN single point, 6 runs (79 to 82 atoms): 6 to 19 s each on 16 vCPUs (Intel Xeon).", "HSE06 single point, 6 runs (79 to 82 atoms): 18 to 42 s each on 16 vCPUs (Intel Xeon)."]}